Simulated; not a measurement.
{"formula": "NaSbPo2", "space_group": "C2/c", "property": "plasma frequency and Fermi velocity", "method": {"name": "r²SCAN+rVV10", "program": "The DFT code and BoltzTraP2 26.3.1", "known_error": "In our tests on 28 metals, its plasma frequencies missed the measured ones by 13% in the median and were mostly too high, most of all in the magnets Fe and FeSn, at 1.7 and 2.6 times the measured."}, "notes": ["The remaining notes are on the crystal's structure and ground state.", "Nearly all the compounds of Po from which the hull is built are copies of like elements' compounds, so a missing competing phase is likelier than usual."], "caution": "Some of these results are doubtful; see the notes after them.", "values": {"plasma_frequency_eV": null, "rms_fermi_velocity_1e5_m_per_s": null, "resistivity_times_mean_free_path_1e-16_ohm_m2": null}, "structure": {"cell": {"a": 8.842, "b": 9.338, "c": 7.907, "beta": 123.39}, "sites": [["Na", "4e", 0, 0.1508, 0.25], ["Sb", "4e", 0, 0.5948, 0.25], ["Po", "8f", 0.2485, 0.3956, 0.2338]], "relaxed_in": "r²SCAN+rVV10", "starting_structure": "a guess, made by putting other elements into another crystal's structure, with its cell estimated from like compounds, by learned potentials and a fit to DFT's volumes"}, "ground_state": {"method": "r²SCAN+rVV10", "program": "dft", "energy_above_hull_meV_per_atom": 7, "magnetic_order": "none"}, "notes_on_the_results": {"notes": ["BoltzTraP2 interpolated the bands from 12664 irreducible k-points. The sums over the Fermi surface are at 300 K, without spin–orbit coupling. The plasma frequency is Drude's, unscreened. All electrons are taken to have one mean free path λ, which isn't calculated. Correlations that make electrons heavier are left out. The figures below failed a check, so they are only a guide, and aren't given as values.", "The plasma frequency is 0.54 eV at 7° from a, 0.29 along b and 0.19 at 7° from the normal to the ab plane, with a root mean square of 0.37. The root-mean-square velocity is 3.30 × 10⁵ m/s. On their own k-mesh, these sums have 0.016 states per eV and atom at the Fermi level.", "The resistivity times λ is 672 × 10⁻¹⁶ Ω m² at 6° from a, 1800 along b and 3800 at 6° from the normal to the ab plane, with a harmonic mean of 1300. A product of over 999 isn't given as a value, since it is only rough, and the k-mesh's noise can make it far too low.", "With under 0.02 states per eV and atom at the Fermi level the sums are unsure, since the k-meshes may miss or misjudge such small pockets of carriers. The valence and conduction bands overlap by next to nothing, if at all, so the number of carriers depends strongly on the temperature.", "These figures aren't quite converged: between the two densest k-meshes that were used, the lowest, the middle and the highest plasma frequency differ by 0.00, 0.00 and 0.04 eV, and their root mean square by 5%.", "A plasma frequency under 0.2 eV may be mostly the k-mesh's noise.", "The remaining notes are on the crystal's structure and ground state.", "The ground state's bands, in r²SCAN+rVV10, touch or overlap only slightly, and that functional can close a real gap.", "Spin–orbit coupling takes the ground state's density of states at the Fermi level from 0.02 to 0.04 per eV per atom."]}, "run_times": {"this_property": ["r²SCAN+rVV10 single point with band energies, 17 runs (8 atoms, 100 k-points): from 15 s (bands at 320 k-points) to 4.3 min (bands at 2,111 k-points) on 16 vCPUs, summing to 24 min.", "BoltzTraP2, band interpolation and Boltzmann transport, 4 runs (8 atoms): from 3 s (5 bands, 534 irreducible k-points) to 16 s (5 bands, 1,642 irreducible k-points) on 4 vCPUs (AMD EPYC), summing to 28 s.", "BoltzTraP2, band interpolation and Boltzmann transport, 2 runs (8 atoms, 5 bands): 27 s (4,631 irreducible k-points) and 8.3 min (12,664 irreducible k-points) on 32 vCPUs.", "Together these used 11 vCPU-hours."]}}